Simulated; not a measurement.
{"title": "Ordered monolayers of R–SiMe₂(NMe₂) (R = butyl) on 4H-SiC(0001), with one OH on each top Si atom", "method": "Plane-wave PAW DFT in VASP 6.6.1, at 0 K with no vibrations. rev-vdW-DF2 relaxed the structures, and r²SCAN+rVV10, optB88-vdW and BEEF-vdW are single points on those. The three vdW-DFs use VASP's recommended PAW datasets at 500 eV, and r²SCAN+rVV10 harder ones at 600 eV. The single points have real-space projectors, a dipole correction and on a metal a finer mesh of k-points than the relaxations. Smearing is Gaussian, of 0.15 eV on a metal and otherwise 0.03, and energies are extrapolated to none. At each density, rigid molecules with extended chains were packed from random starts, the learned potential PET-MAD-S with D3 relaxed and varied the best of those, and DFT relaxed the lowest few. The free molecule is the lowest of up to four conformers, with its chain extended.", "known_errors": "This kind of calculation missed our marks against measured monolayers, each of which was compared at its measured density, or else at the one with the lowest energy per molecule. For 33 layers the change of work function was off by 0.5 to 0.6 eV (69 to 87%, by the functional), mostly too negative, which is about as poor as guessing one value. Only 8 of those were measured from a clean face, and there rev-vdW-DF2 was off by 0.4 eV (56%). The tilts of 22 were off by 23° (109%), mostly too large. The thicknesses of 13 were off by 18%, and the densities of 18 by 19%, both mostly too small. The energies are unchecked. A second, harder search of 55 random layers found a packing over 0.1 eV lower for 3 of them, by up to 0.3 eV (16%). It moved their changes of work function, which depend strongly on the packing, by about 0.14 eV (12%) on average, and by up to 1.6 eV. Finer k-points moved 16 layers' energies by at most 0.02 eV (0.3% on average). The layer is a perfect crystal with at most three molecules in its cell, on a flat face. So small a cell can space the heads unevenly, which overstates a layer's crowding. A real layer has disordered chains, domains and pinholes, and may rebuild the face, as thiolates do on Cu, Ag and Au by binding adatoms. The search started from the stated form of the head, with acidic protons free to move, so another form may be lower. No barrier to forming the layer, or to its falling apart, was calculated. The energies leave out the entropy that a gas loses on binding, and any solvent, so they don't by themselves say which density forms. ", "face": {"name": "4H-SiC(0001), with one OH on each top Si atom", "made": "The slab was cut from the bulk crystal, with 4 bilayers and an H-capped back. The lowest bilayer and its H are held. The best arrangements from annealing with the learned potential PET-MAD-S were at most 0.01 eV lower in DFT. It keeps the lattice constants of r²SCAN+rVV10, and was relaxed again in each layer's own cell.", "reference": "In some cells the clean face takes another form, which in rev-vdW-DF2 lowers its energy by 0.17 eV per nm², and changes its work function by +0.25 eV. The energies and changes of work function all count from that form, whose gain per area and vacuum level are from runs in one such cell.", "caveat": "The full, ordered layer is an idealised ending. It ends on a hexagonally stacked bilayer, which is one of this polytype's two sorts of terrace."}, "molecule": {"formula": "C₈H₂₁NSi", "smiles": "CN(C)[Si](C)(C)CCCC", "R": "butyl"}, "equation": "O–H* + R–SiMe₂(NMe₂) → O–SiMe₂R* + HNMe₂", "notation": "* marks what is on the face, and a negative energy is downhill from the clean face and the gas. A tilt is from the face's normal, and the thickness runs from the clean face's highest atom to each molecule's highest, both other than H, and is averaged over the cell's molecules. The change of work function is that of the vacuum level over the face, against that under the slab. It leaves out band bending.", "layers": [{"molecules_per_nm²": 3.05, "area_per_molecule_Å²": 32.8, "molecules_in_the_cell": 1, "k_points": "3×3", "energy_of_the_equation_per_molecule_eV": {"rev-vdW-DF2": -0.37, "r²SCAN+rVV10": -0.46, "optB88-vdW": -0.64, "BEEF-vdW": -0.09}, "energy_per_area_in_rev-vdW-DF2_eV_per_nm²": -1.1, "change_of_work_function_eV": {"rev-vdW-DF2": -0.26, "r²SCAN+rVV10": -0.23, "optB88-vdW": -0.25, "BEEF-vdW": -0.23}, "tilt_of_each_tail_degrees": [20], "thickness_Å": 6.3, "gauche_bonds_within_the_cell's_tails": 0, "each_molecule's_bonds_to_the_face_Å": ["Si–O 1.70"], "packings_relaxed_with_the_potential": 75, "DFT's_other_packings_above_it_eV_per_molecule": [0.0, 0.07]}, {"molecules_per_nm²": 2.44, "area_per_molecule_Å²": 40.9, "molecules_in_the_cell": 1, "k_points": "2×3", "energy_of_the_equation_per_molecule_eV": {"rev-vdW-DF2": -0.29, "r²SCAN+rVV10": -0.41, "optB88-vdW": -0.56, "BEEF-vdW": -0.05}, "energy_per_area_in_rev-vdW-DF2_eV_per_nm²": -0.7, "change_of_work_function_eV": {"rev-vdW-DF2": -0.51, "r²SCAN+rVV10": -0.48, "optB88-vdW": -0.5, "BEEF-vdW": -0.49}, "tilt_of_each_tail_degrees": [55], "thickness_Å": 4.6, "gauche_bonds_within_the_cell's_tails": 1, "each_molecule's_bonds_to_the_face_Å": ["Si–O 1.68"], "packings_relaxed_with_the_potential": 80, "DFT's_other_packings_above_it_eV_per_molecule": [0.04, 0.13]}, {"molecules_per_nm²": 2.04, "area_per_molecule_Å²": 49.1, "molecules_in_the_cell": 1, "k_points": "2×3", "energy_of_the_equation_per_molecule_eV": {"rev-vdW-DF2": -0.48, "r²SCAN+rVV10": -0.58, "optB88-vdW": -0.71, "BEEF-vdW": -0.34}, "energy_per_area_in_rev-vdW-DF2_eV_per_nm²": -1.0, "change_of_work_function_eV": {"rev-vdW-DF2": -0.22, "r²SCAN+rVV10": -0.19, "optB88-vdW": -0.21, "BEEF-vdW": -0.2}, "tilt_of_each_tail_degrees": [33], "thickness_Å": 5.9, "gauche_bonds_within_the_cell's_tails": 0, "each_molecule's_bonds_to_the_face_Å": ["Si–O 1.68"], "packings_relaxed_with_the_potential": 80, "DFT's_other_packings_above_it_eV_per_molecule": [0.0, 0.23]}], "between_the_densities": {"molecules_per_nm²_with_the_lowest_energy_per_molecule": {"rev-vdW-DF2": 2.04, "r²SCAN+rVV10": 2.04, "optB88-vdW": 2.04, "BEEF-vdW": 2.04}, "one_density_is_within_0.05_eV_of_the_lowest_in_every_method": true, "energy_of_each_added_molecule_eV": {"from 2.04 to 2.44 per nm²": {"rev-vdW-DF2": 0.6, "r²SCAN+rVV10": 0.4, "optB88-vdW": 0.2, "BEEF-vdW": 1.4}, "from 2.44 to 3.05 per nm²": {"rev-vdW-DF2": -0.7, "r²SCAN+rVV10": -0.6, "optB88-vdW": -1.0, "BEEF-vdW": -0.2}}, "note": "An added molecule's energy is a small difference between two layers, which magnifies their errors several times."}, "structure_of_one_layer": {"molecules_per_nm²": 3.05, "cell_Å": [[-5.326, 3.075, 0.0], [0.0, -6.15, 0.0], [0.0, 0.0, 42.0]], "atoms_Å": ["C -2.66 1.54 2.10 held", "H -2.66 1.54 1.00 held", "Si -1.78 -3.08 2.73 held", "C -1.77 -3.08 4.62", "Si -2.66 1.54 5.26", "C -2.66 1.53 7.15", "Si -0.88 -4.61 7.78", "C -0.88 -4.59 9.67", "Si -2.64 -4.63 10.27", "O -2.52 -4.74 11.94", "H -3.38 1.12 12.33", "C 0.00 -0.00 2.10 held", "H 0.00 0.00 1.00 held", "Si -4.44 -1.54 2.73 held", "C -4.44 -1.54 4.62", "Si 0.00 0.00 5.26", "C -5.32 3.08 7.15", "Si -3.55 -3.07 7.80", "C -3.54 -3.08 9.71", "Si -5.32 -3.06 10.29", "O -5.28 -2.99 11.95", "H -0.78 0.49 12.30", "C -2.66 -1.54 2.10 held", "H -2.66 -1.54 1.00 held", "Si -1.78 0.00 2.73 held", "C -1.77 -0.00 4.63", "Si -2.66 -1.54 5.26", "C -2.66 -1.54 7.14", "Si -0.90 -1.53 7.79", "C -0.90 -1.52 9.69", "Si -2.66 -1.55 10.39", "O -2.58 -1.60 12.05", "C 0.00 -3.08 2.10 held", "H 0.00 -3.07 1.00 held", "Si -4.44 1.54 2.73 held", "C -4.44 1.54 4.62", "Si 0.00 -3.07 5.26", "C -5.32 0.01 7.15", "Si -3.55 -0.01 7.79", "C -3.54 -0.02 9.69", "Si -5.31 0.03 10.27", "O -5.20 0.17 11.92", "H -0.63 -2.41 12.31", "Si -2.84 -1.62 13.73", "C -2.88 -3.35 14.45", "C -4.41 -0.84 14.39", "C -1.43 -0.65 14.51", "C -1.44 -0.52 16.05", "C -0.70 -1.64 16.79", "C -0.74 -1.45 18.30", "H -3.73 -3.92 14.07", "H -1.96 -3.91 14.29", "H -3.03 -3.23 15.54", "H -5.30 -1.23 13.91", "H -4.42 0.26 14.33", "H -4.45 -1.10 15.46", "H -0.44 -1.03 14.18", "H -1.52 0.36 14.08", "H -2.48 -0.45 16.43", "H -0.96 0.44 16.33", "H -1.13 -2.62 16.52", "H 0.35 -1.66 16.44", "H -1.77 -1.45 18.68", "H -0.28 -0.49 18.60", "H -0.19 -2.26 18.82"]}, "run_times": ["rev-vdW-DF2 relaxation of a molecule in VASP, with the learned potential PET-MAD-S choosing the steps, 4 runs (31 atoms): 263 to 441 s each on 32 vCPUs (AMD EPYC, Intel Xeon).", "single points of a molecule in VASP, in rev-vdW-DF2, optB88-vdW, BEEF-vdW (31 atoms): 317 s on 32 vCPUs (AMD EPYC).", "single points of a molecule in VASP, in r²SCAN+rVV10 (31 atoms): 409 s on 32 vCPUs (AMD EPYC).", "rev-vdW-DF2 relaxation of a molecule in VASP, with the learned potential PET-MAD-S choosing the steps (10 atoms): 458 s on 8 vCPUs (AMD EPYC).", "single points of a molecule in VASP, in rev-vdW-DF2, optB88-vdW, BEEF-vdW (10 atoms): 708 s on 8 vCPUs (AMD EPYC).", "single points of a molecule in VASP, in r²SCAN+rVV10 (10 atoms): 599 s on 8 vCPUs (AMD EPYC).", "search over packings with the learned potential PET-MAD-S and D3, 3 runs (65 to 87 atoms): 404 to 493 s each on 16 vCPUs (AMD EPYC, Intel Xeon).", "rev-vdW-DF2 relaxation in VASP, with the learned potential PET-MAD-S choosing the steps, 14 runs (55 to 87 atoms): 186 to 847 s each on 32 vCPUs (AMD EPYC, Intel Xeon).", "rev-vdW-DF2 relaxation in VASP, with the learned potential PET-MAD-S choosing the steps, 2 runs (44 atoms): 283 to 430 s each on 16 vCPUs (AMD EPYC).", "single points in VASP, in rev-vdW-DF2, optB88-vdW, BEEF-vdW, 5 runs (55 to 87 atoms): 219 to 374 s each on 32 vCPUs (AMD EPYC, Intel Xeon).", "single points in VASP, in r²SCAN+rVV10, 6 runs (44 to 87 atoms): 235 to 553 s each on 32 vCPUs (AMD EPYC, Intel Xeon).", "single points in VASP, in rev-vdW-DF2, with spin, 3 runs (65 to 87 atoms): 179 to 718 s each on 32 vCPUs (AMD EPYC, Intel Xeon).", "single points in VASP, in rev-vdW-DF2, optB88-vdW, BEEF-vdW (44 atoms): 515 s on 16 vCPUs (AMD EPYC)."]}